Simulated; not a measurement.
{"property": "how strain changes a point defect's energies", "host": "cuprite Cu2O", "formula": "Cu2O", "defect": "Cl on a site of O paired with Cl on a site of O", "symbol": "Cl_O–Cl_O", "method": "Plane-wave PAW DFT, in a supercell of 120 sites with one k-point away from Γ, Gaussian smearing of 0.01 eV and no symmetry, at 0 K and without vibrations, dispersion or spin–orbit coupling. Each charge starts from its own lowest site, structure and spin, which a search of many sites, rebonded shapes and random moves had found in r²SCAN and HSE06, without strain and with an older build. HSE06 relaxed the atoms to 0.005 eV/Å without strain, and to 0.01 at each strain of the series. DD-r²SCAN and r²SCAN each moved the atoms again, without strain. Each method has its own lattice and elastic constants, and its cutoff's middle is 510 eV in HSE06, 570 eV in DD-r²SCAN and 570 eV in r²SCAN. DD-r²SCAN is a dielectric-dependent global hybrid on r²SCAN, whose 12.1% of exact exchange is the inverse of r²SCAN's optical permittivity. Each relaxed cell was searched for lower electronic states, with an open shell's net spin held. A strained one starts from the unstrained structure and magnetic order, so another form may come lower under strain. Dipoles come from the stress less the perfect supercell's, averaged over the defect's own symmetry. Charged formation energies have Kumagai and Oba's correction, with r²SCAN's static permittivity and its slope in the strain. Their dipoles take the band edge's own slope, in place of the program's estimated offset.", "known_error": "Against measurements, and as a share of their mean size, HSE06 missed the volumes of 12 dopants in Si, Ge, GaAs and diamond by 20% on average, the pressure shifts of 16 levels in Si, Ge, GaAs and InP by 19%, and the traceless dipoles of 6 defects in Si and diamond by 26%, with every clear sign right. Most of those levels' shifts are largely the band's own. No other host was checked, and so no oxide or nitride.", "definitions": "Strain and stress are positive in tension. The conventional cell's a lies along x and its b in the plane of x and y, and tensors are listed as xx, yy, zz, yz, xz and xy. The elastic dipole is minus the formation energy's slope in the strain, with the atoms' chemical potentials fixed. The relaxation volume is that energy's slope in the pressure, where 1 Å³ is 6.24 meV/GPa. It's the crystal's change of volume at a fixed number of sites. An atom's listed neighbours are only its nearest, and may leave out bonds that are over about a tenth longer. A charged defect's values depend on where its electrons go, and have the Fermi level tied to the valence band's top unless they name the conduction band. Where a strain splits either edge, dipoles and slopes take its mean, while the series takes the highest valence state and the lowest conduction one. Under biaxial strain the crystal is a film on the named plane with a free face, and under uniaxial stress a bar along the named direction with free sides, both by linear elasticity. Slopes are for the printed orientation under each equivalent plane or direction. The series takes at each sign the one that lowers the energy most, as if the defect could turn. Each charge is oriented and turned by itself, so the difference of two charges' printed slopes needn't be a level's. The values hold only for the printed form and its copies under the host's symmetry. Any form on an unlike site or along an unlike bond wasn't strained, though it can lie close in energy and have slopes of the other sign.", "notes": ["By the search it can also take the charge -2 and +2, at which it wasn't strained.", "All the methods share a supercell and k-point that needn't have the host's symmetry. Where an unpaired electron has nearly equal orbitals to choose from, that can pick one or turn the dipole.", "At a volume change of +1.5% in HSE06, the charge +1 may have changed its form, as an atom moved 0.40 Å.", "At a biaxial strain of +2% in HSE06, the charge +1 may have changed its form, as an atom moved 0.35 Å."], "host_crystal": {"space_group": "Pn-3m", "a_b_c_Å": {"HSE06": [4.282, 4.282, 4.282], "DD-r²SCAN": [4.249, 4.249, 4.249], "r²SCAN": [4.247, 4.247, 4.247]}, "volume_per_atom_Å3": {"HSE06": 13.08, "DD-r²SCAN": 12.78, "r²SCAN": 12.77}, "bulk_modulus_GPa": {"HSE06": 114, "DD-r²SCAN": 126, "r²SCAN": 128}, "elastic_constants_in_HSE06_GPa": {"C11": 127, "C12": 108, "C44": 13}, "band_gap_eV": {"HSE06": 1.97, "DD-r²SCAN": 1.83, "r²SCAN": 0.79}, "gap_under_pressure_meV_per_GPa": {"HSE06": 23.9, "DD-r²SCAN": 20.7, "r²SCAN": 18.2}, "dipole_to_add_per_unit_charge_for_the_conduction_band_in_HSE06_eV": [2.7, 2.7, 2.7, 0.0, 0.0, 0.0]}, "states": [{"charge": 1, "net_spin_μB": 1, "structure_in_HSE06": {"point_group_within_0.04_Å": "1", "in_words": "One Cl has 3 Cu at 2.14 to 2.16 Å, and lies on a site of O, which in the perfect crystal has 4 neighbours at a mean 1.85 Å. One Cl lies between the sites, with 3 Cu at 2.20 to 2.37 Å and 1 Cu at 2.63 Å. One Cu lies between the sites, with 1 Cl at 2.20 Å and 5 Cu at 2.35 to 2.75 Å. A site of Cu, which in the perfect crystal has 2 neighbours at a mean 1.85 Å, is empty, with 1 Cl at 1.79 Å from its middle. A site of O, which in the perfect crystal has 4 neighbours at a mean 1.85 Å, is empty, with 2 Cu at 1.71 to 1.72 Å and 1 Cu at 2.26 Å from its middle. The host's other largest moves are Cu by 0.73 Å, Cu by 0.70 Å, Cu by 0.69 Å and O by 0.43 Å.", "nearest_atoms_Å": ["Cu -0.83 -0.66 -0.53", "Cl 1.29 1.23 -1.34", "Cl 0.11 0.03 1.34", "Cu -0.35 -2.23 1.69", "Cu -2.20 -0.36 1.70", "Cu 2.60 0.10 -2.60", "Cu 0.15 2.56 -2.57", "Cu 2.48 2.46 -0.01", "Cu -2.33 -2.36 0.10", "Cu -1.91 0.28 -2.49", "Cu 0.22 -1.90 -2.44", "Cu 2.61 0.42 2.07", "O 1.57 1.54 3.21"]}, "Bader_charges_and_volumes_in_HSE06": "Cl -0.55 e and 19.8 Å³; Cl -0.59 e and 19.7 Å³; Cu +0.34 e and 13.7 Å³; the perfect host's Cu +0.58 e and 14.2 Å³; the perfect host's O -1.16 e and 10.9 Å³", "elastic_dipole_eV": {"HSE06": [11.2, 11.2, 11.3, 0.6, 1.1, 3.9], "DD-r²SCAN": [8.7, 8.7, 8.6, 0.7, 1.0, 3.7], "r²SCAN": [6.4, 6.3, 6.0, 0.7, 0.9, 3.4]}, "relaxation_volume_Å3": {"HSE06": 15.8, "DD-r²SCAN": 11.0, "r²SCAN": 7.8}, "relaxation_volume_with_the_Fermi_level_at_the_conduction_band_Å3": {"HSE06": 19.6, "DD-r²SCAN": 14.3, "r²SCAN": 10.7}, "slopes_of_the_formation_energy": {"meV_per_%_of_biaxial_strain": {"(0 0 1)": {"HSE06": -32, "DD-r²SCAN": -24, "r²SCAN": -21}, "(0 1 0), (1 0 0)": {"HSE06": -35, "DD-r²SCAN": -21, "r²SCAN": -13}}, "meV_per_%_of_strain_under_uniaxial_stress": {"[1 1 0]": {"HSE06": -63, "DD-r²SCAN": -61, "r²SCAN": -58}, "[1 0 1]": {"HSE06": -26, "DD-r²SCAN": -21, "r²SCAN": -18}, "[1 0 -1]": {"HSE06": 3, "DD-r²SCAN": 8, "r²SCAN": 12}, "[1 -1 0]": {"HSE06": 41, "DD-r²SCAN": 47, "r²SCAN": 49}, "[0 1 1]": {"HSE06": -20, "DD-r²SCAN": -16, "r²SCAN": -14}, "[0 1 -1]": {"HSE06": -3, "DD-r²SCAN": 5, "r²SCAN": 10}}}}, {"charge": 0, "net_spin_μB": 0, "structure_in_HSE06": {"point_group_within_0.1_Å": "1", "in_words": "One Cl lies between the sites, with 2 Cu at 2.21 to 2.22 Å and 2 Cu at 2.51 Å. One Cl lies between the sites, with 3 Cu at 2.29 to 2.37 Å and 3 Cu at 2.72 to 2.74 Å. One Cu lies between the sites, with 1 O at 1.98 Å, 1 Cl at 2.29 Å and 5 Cu at 2.49 to 2.68 Å. A site of Cu, which in the perfect crystal has 2 neighbours at a mean 1.85 Å, is empty, with 1 O at 1.73 Å from its middle. A site of Cu, which in the perfect crystal has 2 neighbours at a mean 1.85 Å, is empty, with 1 O at 2.25 Å from its middle. A site of O, which in the perfect crystal has 4 neighbours at a mean 1.85 Å, is empty, with 1 Cu at 1.97 Å and 1 Cu at 2.19 Å from its middle. In all, the count of empty sites is 4, and that of guests and atoms off their own sites 4. The host's other largest moves are Cu by 0.83 Å, Cu by 0.51 Å, O by 0.49 Å and Cu by 0.46 Å.", "nearest_atoms_Å": ["Cu 1.00 -0.72 -0.58", "Cu -0.61 1.28 -0.79", "Cl -2.03 0.08 0.41", "Cl 0.49 -1.14 1.61", "Cu 2.94 0.94 -0.42", "Cu 1.17 0.95 -2.42", "O 1.82 -2.40 -1.23", "Cu 1.00 1.07 1.27", "O -2.33 2.04 -1.62", "Cu -1.83 -1.49 1.97", "Cu -3.73 0.62 2.17", "Cu -3.75 -1.65 -0.17", "Cu 2.95 -1.41 -2.29", "Cu 3.13 -1.56 2.06", "Cu 1.00 -3.75 2.12", "Cu 1.02 -1.65 4.25"]}, "Bader_charges_and_volumes_in_HSE06": "Cl -0.61 e and 19.1 Å³; Cl -0.63 e and 20.0 Å³; Cu +0.48 e and 12.5 Å³", "elastic_dipole_eV": {"HSE06": [-0.8, -1.8, -2.0, -3.7, -0.7, 0.8], "DD-r²SCAN": [-4.8, -5.5, -5.9, -3.6, -0.7, 0.7], "r²SCAN": [-7.0, -7.6, -7.8, -3.2, -0.7, 0.5]}, "relaxation_volume_Å3": {"HSE06": -2.1, "DD-r²SCAN": -6.9, "r²SCAN": -9.4}, "slopes_of_the_formation_energy": {"meV_per_%_of_biaxial_strain": {"(0 0 1)": {"HSE06": -8, "DD-r²SCAN": 0, "r²SCAN": 10}, "(0 1 0)": {"HSE06": -2, "DD-r²SCAN": 10, "r²SCAN": 16}, "(1 0 0)": {"HSE06": 24, "DD-r²SCAN": 30, "r²SCAN": 31}}, "meV_per_%_of_strain_under_uniaxial_stress": {"[1 1 0]": {"HSE06": -13, "DD-r²SCAN": -10, "r²SCAN": -6}, "[1 0 1], [1 -1 0]": {"HSE06": 8, "DD-r²SCAN": 12, "r²SCAN": 12}, "[1 0 -1]": {"HSE06": -10, "DD-r²SCAN": -7, "r²SCAN": -9}, "[0 1 1]": {"HSE06": 57, "DD-r²SCAN": 59, "r²SCAN": 58}, "[0 1 -1]": {"HSE06": -41, "DD-r²SCAN": -42, "r²SCAN": -45}}}}, {"charge": -1, "net_spin_μB": 1, "structure_in_HSE06": {"point_group_within_0.04_Å": "1", "in_words": "One Cl lies between the sites, with 2 Cu at 2.21 to 2.22 Å and 2 Cu at 2.46 Å. One Cl lies between the sites, with 3 Cu at 2.36 Å, 2 Cu at 2.65 Å and 1 Cu at 2.81 Å. One Cu lies between the sites, with 1 O at 1.97 Å, 1 Cl at 2.36 Å and 5 Cu at 2.48 to 2.71 Å. A site of Cu, which in the perfect crystal has 2 neighbours at a mean 1.85 Å, is empty, with 1 O at 1.69 Å from its middle. A site of Cu, which in the perfect crystal has 2 neighbours at a mean 1.85 Å, is empty, with 1 O at 2.19 Å from its middle. A site of O, which in the perfect crystal has 4 neighbours at a mean 1.85 Å, is empty, with 1 Cu at 1.91 Å and 1 Cu at 2.32 Å from its middle. In all, the count of empty sites is 4, and that of guests and atoms off their own sites 4. The host's other largest moves are Cu by 0.80 Å, Cu by 0.64 Å, Cu by 0.48 Å and Cu by 0.46 Å.", "nearest_atoms_Å": ["Cu 1.02 -0.71 -0.54", "Cu -0.59 1.22 -0.74", "Cl -2.10 0.08 0.41", "Cl 0.39 -1.20 1.68", "Cu 1.23 1.00 -2.35", "Cu 1.22 2.83 -0.49", "Cu 2.95 0.98 -0.47", "O 1.85 -2.37 -1.22", "Cu 1.01 1.03 1.23", "O -2.26 2.03 -1.63", "Cu -1.93 -1.48 1.97", "Cu -3.74 0.64 2.17", "Cu -3.75 -1.63 -0.21", "Cu 1.07 -3.73 2.07", "Cu 1.08 -1.63 4.21", "Cu 2.97 -1.38 -2.30", "Cu 3.17 -1.52 2.01"]}, "Bader_charges_and_volumes_in_HSE06": "Cl -0.61 e and 18.9 Å³; Cl -0.66 e and 20.3 Å³; Cu +0.42 e and 12.7 Å³", "elastic_dipole_eV": {"HSE06": [-0.8, -2.3, -2.7, -3.9, -1.2, 1.2], "DD-r²SCAN": [-4.7, -5.9, -6.3, -3.7, -1.1, 1.0], "r²SCAN": [-7.0, -7.9, -8.2, -3.3, -1.0, 0.7]}, "relaxation_volume_Å3": {"HSE06": -2.7, "DD-r²SCAN": -7.2, "r²SCAN": -9.7}, "relaxation_volume_with_the_Fermi_level_at_the_conduction_band_Å3": {"HSE06": -6.5, "DD-r²SCAN": -10.5, "r²SCAN": -12.6}, "slopes_of_the_formation_energy": {"meV_per_%_of_biaxial_strain": {"(0 0 1)": {"HSE06": -14, "DD-r²SCAN": -4, "r²SCAN": 6}, "(0 1 0)": {"HSE06": -4, "DD-r²SCAN": 8, "r²SCAN": 13}, "(1 0 0)": {"HSE06": 35, "DD-r²SCAN": 39, "r²SCAN": 39}}, "meV_per_%_of_strain_under_uniaxial_stress": {"[1 1 0]": {"HSE06": -20, "DD-r²SCAN": -15, "r²SCAN": -10}, "[1 0 1]": {"HSE06": 15, "DD-r²SCAN": 17, "r²SCAN": 18}, "[1 0 -1]": {"HSE06": -17, "DD-r²SCAN": -13, "r²SCAN": -13}, "[1 -1 0]": {"HSE06": 11, "DD-r²SCAN": 13, "r²SCAN": 13}, "[0 1 1]": {"HSE06": 64, "DD-r²SCAN": 64, "r²SCAN": 60}, "[0 1 -1]": {"HSE06": -40, "DD-r²SCAN": -42, "r²SCAN": -44}}}}], "levels": [{"transition": "(+1/0)", "notes": ["In r²SCAN it lies outside the gap."], "above_the_valence_band_eV": {"HSE06": 0.98, "DD-r²SCAN": 0.45, "r²SCAN": -0.42}, "growth_of_its_distance_from_the_valence_band_meV_per_GPa": {"HSE06": -112, "DD-r²SCAN": -111, "r²SCAN": -107}, "growth_of_its_distance_from_the_conduction_band_meV_per_GPa": {"HSE06": 136, "DD-r²SCAN": 132, "r²SCAN": 125}}, {"transition": "(0/-1)", "above_the_valence_band_eV": {"HSE06": 1.28, "DD-r²SCAN": 1.11, "r²SCAN": 0.58}, "growth_of_its_distance_from_the_valence_band_meV_per_GPa": {"HSE06": -4, "DD-r²SCAN": -2, "r²SCAN": -2}, "growth_of_its_distance_from_the_conduction_band_meV_per_GPa": {"HSE06": 28, "DD-r²SCAN": 23, "r²SCAN": 20}}], "agreement_of_the_methods": "Each of the defect's volumes and slopes has 3 methods. Of the 33 that aren't close to zero, they differ on the sign of 5 (the uniaxial slope for the charge +1 on [0 1 -1], the biaxial slope for the charge 0 on (0 0 1), the biaxial slope for the charge 0 on (0 1 0) and the biaxial slope for the charge -1 on (0 0 1), among others), and their range is a median 31% of the largest size. They agree on the order of the charges' volumes.", "series_in_HSE06": {"hydrostatic_pressure": {"volume_change_%": [-1.5, 0.0, 1.5], "pressure_GPa": [1.77, 0.0, -1.64], "band_gap_eV": [2.007, 1.966, 1.925], "charge_+1": {"change_in_formation_energy_meV": [159, 0, -183], "the_same_at_the_conduction_band_meV": [200, 0, -224], "mean_distance_from_Cl_to_its_3_nearest_Cu_Å": [2.218, 2.226, 2.241]}, "charge_0": {"change_in_formation_energy_meV": [-38, 0, 9], "mean_distance_from_Cl_to_its_2_nearest_Cu_Å": [2.209, 2.215, 2.22], "mean_distance_from_Cl_to_its_3_nearest_Cu_Å": [2.308, 2.316, 2.325]}, "charge_-1": {"change_in_formation_energy_meV": [-43, 0, 15], "mean_distance_from_Cl_to_its_4_nearest_Cu_Å": [2.335, 2.337, 2.34], "mean_distance_from_Cl_to_its_3_nearest_Cu_Å": [2.35, 2.358, 2.368]}, "(+1/0)_above_the_valence_band_eV": [0.785, 0.982, 1.173], "(0/-1)_above_the_valence_band_eV": [1.278, 1.284, 1.29]}, "biaxial_strain_on_(0 0 1)_unless_another_is_named": {"strain_%": [-2.0, -1.0, 0.0, 1.0, 2.0], "stress_GPa": [-1.04, -0.52, 0.0, 0.51, 1.02], "volume_change_per_unit_strain": 0.3, "band_gap_eV": [1.921, 1.945, 1.966, 1.904, 1.847], "rise_of_the_valence_top_beyond_its_mean_slope_meV": [54, 27, 0, 51, 96], "charge_+1": {"plane": ["(0 0 1)", "(0 0 1)", null, "(0 1 0)", "(0 1 0)"], "change_in_formation_energy_meV": [119, 60, 0, 16, 22], "the_same_at_the_conduction_band_meV": [74, 40, 0, -46, -96], "mean_distance_from_Cl_to_its_3_nearest_Cu_Å": [2.226, 2.225, 2.226, 2.232, 2.239]}, "charge_0": {"plane": ["(1 0 0)", "(1 0 0)", null, "(0 0 1)", "(0 0 1)"], "change_in_formation_energy_meV": [-35, -21, 0, -10, -22], "mean_distance_from_Cl_to_its_2_nearest_Cu_Å": [2.208, 2.211, 2.215, 2.215, 2.218], "mean_distance_from_Cl_to_its_3_nearest_Cu_Å": [2.313, 2.315, 2.316, 2.318, 2.32]}, "charge_-1": {"plane": ["(1 0 0)", "(1 0 0)", null, "(0 0 1)", "(0 0 1)"], "change_in_formation_energy_meV": [-110, -59, 0, -64, -119], "mean_distance_from_Cl_to_its_4_nearest_Cu_Å": [2.339, 2.338, 2.337, 2.34, 2.344], "mean_distance_from_Cl_to_its_3_nearest_Cu_Å": [2.358, 2.358, 2.358, 2.361, 2.363]}, "(+1/0)_above_the_valence_band_eV": [0.828, 0.901, 0.982, 0.956, 0.937], "(0/-1)_above_the_valence_band_eV": [1.208, 1.245, 1.284, 1.229, 1.186]}, "uniaxial_stress_along_[1 1 0]_unless_another_is_named": {"strain_%": [-1.0, 0.0, 1.0], "stress_GPa": [-0.35, 0.0, 0.35], "volume_change_per_unit_strain": 0.1, "band_gap_eV": [1.945, 1.966, 1.945], "rise_of_the_valence_top_beyond_its_mean_slope_meV": [23, 0, 17], "charge_+1": {"direction": ["[1 -1 0]", null, "[1 1 0]"], "change_in_formation_energy_meV": [-19, 0, -46], "the_same_at_the_conduction_band_meV": [-39, 0, -67], "mean_distance_from_Cl_to_its_3_nearest_Cu_Å": [2.226, 2.226, 2.226]}, "charge_0": {"direction": ["[0 1 1]", null, "[0 1 -1]"], "change_in_formation_energy_meV": [-54, 0, -37], "mean_distance_from_Cl_to_its_2_nearest_Cu_Å": [2.215, 2.215, 2.219], "mean_distance_from_Cl_to_its_3_nearest_Cu_Å": [2.318, 2.316, 2.318]}, "charge_-1": {"direction": ["[0 1 1]", null, "[0 1 -1]"], "change_in_formation_energy_meV": [-82, 0, -54], "mean_distance_from_Cl_to_its_4_nearest_Cu_Å": [2.338, 2.337, 2.337], "mean_distance_from_Cl_to_its_3_nearest_Cu_Å": [2.361, 2.358, 2.361]}, "(+1/0)_above_the_valence_band_eV": [0.947, 0.982, 0.991], "(0/-1)_above_the_valence_band_eV": [1.255, 1.284, 1.267]}}, "run_times": ["HSE06 relaxation and search for lower states of the perfect supercell, in the DFT code (120 atoms): 37 s on one H200.", "HSE06 relaxation and search for lower states, in the DFT code, 3 runs (120 atoms): 41 to 66 s each on one H100.", "HSE06 relaxations and searches for lower states under strain of the perfect supercell, in the DFT code, 5 runs (120 atoms): 63 to 123 s each on one H200.", "HSE06 relaxations and searches for lower states under strain of the perfect supercell, in the DFT code, 2 runs (120 atoms): 69 to 118 s each on one H100.", "HSE06 relaxations and searches for lower states under strain, in the DFT code, 3 runs (120 atoms): 224 to 280 s each on one H100.", "HSE06 relaxations and searches for lower states under strain of the perfect supercell, in the DFT code (120 atoms): 4,237 s on 16 vCPUs (Intel Xeon).", "DD-r²SCAN relaxation and search for lower states of the perfect supercell, in the DFT code (120 atoms): 50 s on one H100.", "DD-r²SCAN relaxation and search for lower states, in the DFT code, 3 runs (120 atoms): 51 to 91 s each on one H100.", "r²SCAN relaxation and search for lower states of the perfect supercell, in the DFT code (120 atoms): 319 s on 8 vCPUs (AMD EPYC).", "r²SCAN relaxation and search for lower states, in the DFT code, 3 runs (120 atoms): 506 to 1,560 s each on 8 vCPUs (AMD EPYC 9755)."]}